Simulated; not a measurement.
{"property": "local vibrational modes of a defect", "host": "zinc-blende CdTe", "formula": "CdTe", "defect": "a vacancy of Te paired with an interstitial H", "symbol": "v_Te–H_i", "charge": "+1", "space_group_of_the_host": "F-43m", "series": ["Local modes of an interstitial H paired with another defect, in zinc-blende CdTe", "Local modes of v_Te–H_i in zinc-blende CdTe, by charge", "Local modes of v_Te–H_i(+1) across hosts"], "method": "Every value is calculated by DFT, and not measured, in the plane-wave PAW program VASP 6.6.1, and is in the meta-GGA r²SCAN unless it's under another method's name. The cell has 64 sites, on the lattice of r²SCAN in our DFT code, with a shifted 2×2×2 k-mesh, a cutoff of 500 eV and the PAW files Cd_GW, H_GW and Te_GW. Its charge has a uniform background, and its forces no correction for that. Each run began with a rough one in PBEsol, from neutral atoms, whose mismatch in charge can set off a BRMIX warning there. The form and spin that it starts from were the lowest at this charge in HSE06, in a search of many sites, shapes and spins in our DFT code, on an earlier build, in which this charge is stable for some Fermi levels. That leaves out states whose carrier spreads into the host's bands. Such a search misses a lower form in about 4% of cases. r²SCAN relaxed that start, and moved the light atom (H#1) by ±0.02 Å along three axes. The other force constants began as the perfect supercell's in r²SCAN, with guessed springs for new bonds. Those that a local mode needs were then calculated, by further moves along it, until at least 95% of it lay along calculated moves. That analysis is by our own code. To compare methods, r²SCAN, the screened hybrid HSE06 and the GGAs PBEsol and RPBE were each set to relax the defect in a cell of 64 sites with one k-point, and to move it there along the highest of those modes, up to three (only the highest of a degenerate set), allowing for a small change in their shape. All keep that one lattice. Each method's own would change its values. A stretch's anharmonic levels solve Schrödinger's equation on r²SCAN's curve along that mode alone. That leaves out its coupling to bends, rotation and the neighbours' own motion, which matters most for H between two atoms or in a strong hydrogen bond. There is no dispersion term, spin–orbit coupling, temperature or zero-point expansion of the lattice.", "lab_check": "For modes of H, r²SCAN passed a check against 43 measured lines, mostly stretches, in Si, Ge, III–V and II–VI compounds and oxides. Taking the anharmonic fundamental where one is given, it was 3.3% off on average and 12% at worst, and its changes between defects in one host were 15% off, with the right sign in all 61 that were over 3%. Ten of those stretches have only a harmonic value, which was 5% too high on average. With the same anharmonic shifts, HSE06 was about 4% off (mostly too high), PBEsol 6% (mostly too low) and RPBE 3%. Over both H and heavier atoms, 45 isotope shifts were 4.6% off. Most of the measured lines were read in abstracts, reviews and tables, and no mode in a gap of the host's bands was among them.", "known_error": "No larger cell was tried in this host. In silicon, a cell of this size with this k-mesh mostly gave wavenumbers up to 3% lower than one of 216 sites, and another structure for H beside Pt or Ag. Harder PAW files at 950 eV changed 115 defects' modes by 0.5% on average and 7% at most. Moving every atom changed three defects' by at most 0.2%. A mode near a band's edge can count as local in one cell and not in another, and one can be missed if it's weakly localised, above all in a gap, or if it lies mostly on a displaced neighbour. Under 1,000 cm⁻¹ HSE06's values, which come from its forces, are now and then rough. ", "definitions": "A local mode here lies outside the perfect crystal's phonon bands (over 1% above their top, or in a gap and 2.5% clear of them), and has at least 30% of its kinetic energy on the light atoms and their neighbours. The defect's other atoms may have modes of their own, which are given apart, and only where they were calculated and lie over 2% above the bands. The point group is that of the atoms within about 3 Å of the defect, to 0.05 Å. Modes that it makes degenerate are given as one, at their mean, since the cell's shape and its k-points can split them, and can lower the point group too. Wavenumbers are harmonic unless they're called anharmonic, and are for each element's commonest isotope. Whether a mode shows in infrared absorption or Raman scattering isn't calculated. A light atom's force constants and own wavenumbers are with every other atom held, along its three principal axes, and aren't lines of a spectrum. Its quartiles are those of the wavenumbers among which its kinetic energy along that axis is shared once all atoms move. Inside the host's bands these are rough, since they rest mostly on the perfect crystal's force constants, and are no sharp lines. A small v is a vacancy.", "structure_in_r²SCAN": {"shape": "One H lies between the sites, with 2 Cd at 1.94 Å. A 4-fold site of Te is empty, 1.09 Å from the H.", "point_group": "C2v", "atoms_Å": {"H#1": "0.000 0.000 0.000", "Cd#2": "-0.615 -1.302 -1.303", "Cd#3": "-0.617 1.302 1.302", "Cd#4": "3.146 -2.048 2.043", "Cd#5": "3.142 2.040 -2.045"}, "largest_force_left_eV/Å": 0.006}, "electrons_in_r²SCAN": {"net_spin_μB": 0, "least_gap_within_one_spin_at_the_k_point_eV": 1.91, "energies_of_other_net_spins_above_it_unrelaxed_with_64_sites_and_one_k_point_eV": {"2 μB": 2.0}}, "top_of_the_host's_phonon_bands_in_r²SCAN": "158 cm⁻¹, from the force constants of a perfect cell of 216 sites. Those lack the long-range field of the longest longitudinal optical waves, which may lie higher, or in a gap. Without that field a gap among the optical bands can also close, and a mode in it then isn't listed.", "local_modes": [{"r²SCAN_wavenumber_cm⁻¹": 1104, "degeneracy": 1, "lies": "597% above the host's phonon bands", "motion": "H#1 moves to and fro between Cd#3 and Cd#2, lengthening one distance as it shortens the other: an asymmetric stretch.", "shares_of_its_kinetic_energy": {"H#1": 1.0}, "moves_for_a_longest_of_1": {"H#1": "0.00 -0.71 -0.71"}, "changes_of_bonds_with_those_moves": {"H#1–Cd#3": 0.95, "H#1–Cd#2": -0.95}, "direction_of_H#1's_move": "0° from a ⟨110⟩ direction", "isotopes_in_r²SCAN": [{"change": "D in place of H at H#1", "wavenumber_cm⁻¹": 782, "shift_cm⁻¹": -321.9, "ratio_of_H's_to_D's": 1.412}], "anharmonic_in_r²SCAN": {"fundamental_cm⁻¹": "not given, as the stretch pulls on the neighbours too hard for one coordinate to describe it, which makes its harmonic value rough too", "change_in_Cd#3–H#1_in_Å_and_energy_in_eV": ["-0.421 0.639", "-0.211 0.125", "0.000 0.000", "0.211 0.123", "0.421 0.633"]}, "by_method_with_64_sites_and_one_k_point_cm⁻¹": {"r²SCAN": 1098, "HSE06": 1106, "PBEsol": 1080, "RPBE": 1094}, "methods'_range_as_%_of_their_mean": 2.3}, {"r²SCAN_wavenumber_cm⁻¹": 660, "degeneracy": 1, "lies": "317% above the host's phonon bands", "motion": "H#1 moves across its bonds to Cd#3 and Cd#2: a bend, or wag.", "shares_of_its_kinetic_energy": {"H#1": 0.99}, "moves_for_a_longest_of_1": {"H#1": "1.00 0.00 0.00"}, "changes_of_bonds_with_those_moves": {"H#1–Cd#3": 0.32, "H#1–Cd#2": 0.32}, "direction_of_H#1's_move": "0° from a ⟨100⟩ direction", "isotopes_in_r²SCAN": [{"change": "D in place of H at H#1", "wavenumber_cm⁻¹": 469, "shift_cm⁻¹": -190.7, "ratio_of_H's_to_D's": 1.406}], "by_method_with_64_sites_and_one_k_point_cm⁻¹": {"r²SCAN": 664, "HSE06": 656, "PBEsol": 627, "RPBE": 677}, "methods'_range_as_%_of_their_mean": 7.6}, {"r²SCAN_wavenumber_cm⁻¹": 508, "degeneracy": 1, "lies": "221% above the host's phonon bands", "motion": "H#1 moves across its bonds to Cd#3 and Cd#2: a bend, or wag.", "shares_of_its_kinetic_energy": {"H#1": 1.0}, "moves_for_a_longest_of_1": {"H#1": "0.00 -0.71 0.71"}, "direction_of_H#1's_move": "0° from a ⟨110⟩ direction", "isotopes_in_r²SCAN": [{"change": "D in place of H at H#1", "wavenumber_cm⁻¹": 360, "shift_cm⁻¹": -147.9, "ratio_of_H's_to_D's": 1.411}], "by_method_with_64_sites_and_one_k_point_cm⁻¹": {"r²SCAN": 514, "HSE06": 492, "PBEsol": 499, "RPBE": 473}, "methods'_range_as_%_of_their_mean": 8.2}], "light_atoms_in_r²SCAN": [{"atom": "H#1", "neighbours_Å": {"Cd#3": 1.942, "Cd#2": 1.942}, "angle_between_them_°": 143, "principal_axes": [{"axis": "0.00 -0.71 -0.71", "force_constant_eV/Å²": 4.5, "own_wavenumber_cm⁻¹": 1102, "quartiles_cm⁻¹": [1100, 1100, 1100]}, {"axis": "-1.00 0.00 0.00", "force_constant_eV/Å²": 1.6, "own_wavenumber_cm⁻¹": 657, "quartiles_cm⁻¹": [660, 660, 660]}, {"axis": "0.00 -0.71 0.71", "force_constant_eV/Å²": 0.95, "own_wavenumber_cm⁻¹": 507, "quartiles_cm⁻¹": [510, 510, 510]}], "harmonic_zero_point_energy_saved_by_D_meV": 41}], "bonds_by_method_with_64_sites_and_one_k_point_Å": {"mean from H#1 to Cd#3 and Cd#2": {"r²SCAN": 1.943, "HSE06": 1.953, "PBEsol": 1.947, "RPBE": 1.945}}, "host_crystal": {"primitive_cell_Å": ["3.2787 -3.2787 0.0000", "-3.2787 0.0000 -3.2787", "3.2787 3.2787 0.0000"], "supercell_matrices": {"64 sites": [[-2, -4, -2], [-2, 0, 2], [-2, 0, -2]]}}, "run_times": ["r²SCAN relaxation, force constants and local modes, in VASP, in the small cell, on a 2×2×2 k-mesh (64 atoms): 3,829 s on 32 vCPUs (AMD EPYC).", "r²SCAN relaxation and displacements, in VASP, in the small cell (64 atoms): 701 s on 32 vCPUs (AMD EPYC).", "HSE06 relaxation and displacements, in VASP, in the small cell (64 atoms): 3,332 s on 32 vCPUs (AMD EPYC).", "PBEsol relaxation and displacements, in VASP, in the small cell (64 atoms): 412 s on 32 vCPUs (Intel Xeon).", "RPBE relaxation and displacements, in VASP, in the small cell (64 atoms): 653 s on 32 vCPUs (AMD EPYC).", "r²SCAN single point at another spin, in VASP, in the small cell (64 atoms): 116 s on 32 vCPUs (Intel Xeon)."]}